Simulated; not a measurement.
{"material": "P-31m Ta₂N(10-10) on P2₁/m ZrSe₃(001)", "family": "metals on semiconductors and insulators", "design": {"substrate": "ZrSe3", "film": "Ta2N", "fit": 1}, "method": "One abrupt interface between two stoichiometric slabs in vacuum, at 0 K, with the film strained to the substrate. Indices are on the axes of each space group's standard setting. Each crystal was relaxed beforehand in r²SCAN+rVV10 in VASP. The learned potential PET-MAD ranked its faces and endings, and with D3 chose the arrangement, and but for magnetic metals and some other magnets set the film's thinning and inner displacements and each slab's far face, which DFT holds as they are. r²SCAN+rVV10 in our DFT code (PAW, 480 eV, dipole correction) relaxed up to 6 Å on each side of the interface, and the same atoms of each slab alone, for up to three pairs of endings. The values are those of the pair with the highest work of separation less the cost of its two cuts, which is the potential's less what the bare slabs gain in DFT. Band edges are those of the unstrained bulk crystals in HSE06, plus any spin–orbit shift from r²SCAN in VASP, lined up by the atoms' potentials in each slab's middle, and followed to the interface along any field there.", "check_against_measurements": {"summary": "The barriers were compared with published measurements on 249 pairs, whatever face was measured and with a pair's two barriers related by its measured gap, and were 0.45 eV off for electrons and 0.53 for holes (root mean square), with the largest misses on wide gaps. Their differences between two substrates under one metal beat predicting none, though for electrons only narrowly without the gaps of over 5 eV, but those between two metals on one substrate didn't: they were 0.44 eV off against 0.38, though 70% of those measured at 0.2 eV or more had the right sign. The works were compared with those of 62 pairs, mostly from liquid drops on ceramics or glass and then raised by 28% (the median by which the solid metals' calculated surface energies exceed their liquids' measured surface tensions), and were 0.76 J/m² too high on average, most of all on nitrides, SiC and diamond, and their differences were worse than predicting none (1.04 against 0.54 J/m²). The dipole is unchecked. Where two metals' barriers were calculated to differ by 0.65 eV or more, the measured difference was typically a third of that, so a ranking of metals is the calculation's, and may not hold in real contacts. The 25 electron barriers that were calculated at 0.6 eV or less, with 1.5 eV or more for holes, were 0.5 eV too low on average. About a fifth of the library was added after this comparison: most of its magnets, ordered alloys and semimetals, every crystal of over 24 atoms, and those with Pr, Nd or a noble gas. Eleven electron barriers with those metals, seven of them Cr's, were then 0.77 eV off, or 0.43 without Cr on BN, which was 2.2 eV too low. Three more were stopped unfinished.", "properties": {"electron barrier": {"bar": "missed, with an error in a change of substrate of 0.63 eV, against a bar of 0.40 and 1.31 for predicting no change", "least_change_taken_as_resolved": "0.65 eV"}, "hole barrier": {"bar": "missed, with an error in a change of substrate of 0.80 eV, against a bar of 0.40 and 1.71 for predicting no change", "least_change_taken_as_resolved": "0.8 eV"}}, "failed": {"a barrier's change between two metals on one substrate": "an error of 0.44 eV, against a bar of 0.40 and 0.38 for predicting no change", "work of separation": "an error in a change of 1.04 J/m², against a bar of 0.45 and 0.54 for predicting no change"}}, "known_limit": "Against measurements of liquid metals on crystals with a gap, this method's works of separation did worse than predicting no change. They are those of ideal, clean faces, and can be many times the measured ones, above all on diamond, SiC and nitrides.", "warnings": ["Nothing tests how far the two crystals would react in time, or whether this interface could be grown. Other faces, endings or oxygen contents can give very different values."], "caution": "Some of these results are doubtful; see the notes after them.", "substrate": {"formula": "ZrSe3", "space_group": "P2_1/m", "lattice_lengths_A": [5.418, 3.761, 9.544], "face": "(001)", "cells_in_the_ending": 1, "outer_planes_before_relaxing": "Se₂, Zr at 1.7 Å, Se at 2.6 Å", "on_the_relaxed_bare_face": "each element's outermost atom lies at a depth of 0.0 Å for Se and 1.6 Å for Zr", "hse06_gap_eV": 0.95, "r2scan_rvv10_gap_without_spin_orbit_coupling_eV": 0.56, "spin_orbit_coupling_included": true, "bare_ionisation_energy_eV": 5.71, "bare_electron_affinity_eV": 4.76}, "film": {"formula": "Ta2N", "space_group": "P-31m", "lattice_lengths_A": [5.279, 5.279, 4.923], "face": "(10-10)", "cells_in_the_ending": 1, "outer_planes_before_relaxing": "Ta₂N, Ta₂N at 1.5 Å", "on_the_relaxed_bare_face": "each element's outermost atom lies at a depth of 0.0 Å for N and 0.1 Å for Ta", "note": "The lattice lengths are the unstrained crystal's, and the bare levels the strained film's.", "bare_work_function_eV": 4.25}, "fit": "3 cells of Ta₂N(10-10) on 4 of ZrSe₃(001), with [1-210] along [100], in 81.5 Å² and 177 atoms; the film is strained by +2.6% and +1.9% in the plane and −1.9% along its normal", "values": {"electron_barrier_eV": 0.06, "hole_barrier_eV": 0.88, "work_of_separation_J_per_m2": 2.11, "shortest_distance_across_A": 2.51, "interface_dipole_eV": -0.57}, "standard_errors": {"electron_barrier_eV": 0.2, "hole_barrier_eV": 0.2, "interface_dipole_eV": 0.2}, "definitions": {"electron_barrier_eV": "The substrate's conduction edge less the Fermi level.", "hole_barrier_eV": "The Fermi level less the substrate's valence edge.", "work_of_separation_J_per_m2": "The energy to part the interface into two relaxed slabs, with the film still strained.", "shortest_distance_across_A": "The shortest distance between an atom of the substrate and one of the film.", "interface_dipole_eV": "How far joining raises the film's levels against the substrate's, from where a common vacuum level puts them.", "standard_errors": "Rough allowances for tied endings, a field in a slab, charge in r²SCAN's bands or a semimetal's gap on the k-mesh. They aren't statistical, and leave out the method's own error."}, "search": ["the learned potential PET-MAD, with D3's dispersion, relaxed 32 placings, and has a work of separation of 2.23 J/m² for this one", "ZrSe₃ ends, before relaxing and in one cell of its face, in Se₂, Zr at 1.7 Å, Se at 2.6 Å", "Ta₂N ends, before relaxing and in one cell of its face, in Ta₂N, Ta₂N at 1.5 Å"], "other_endings": [], "bonding": "shortest distance across 2.51 Å (Ta–Se, the film's atom first); contacts within 1.17 times their covalent radii and 0.7 Å of both atoms' shortest: Ta–Se 17.2 per nm² at 2.51–3.21 Å", "structure": {"cell_A": [[0.0, 5.418, 0.0], [-15.044, 0.0, 0.0], [0.0, 0.0, 53.76]], "symbols": "Se Se Zr Se Se Zr Se Se Se Se Zr Se Se Zr Se Se Se Se Zr Se Se Zr Se Se Se Se Zr Se Se Zr Se Se Se Se Zr Se Se Zr Se Se Se Se Zr Se Se Zr Se Se Se Se Zr Se Se Zr Se Se Se Se Zr Se Se Zr Se Se Se Se Zr Se Se Zr Se Se Se Se Zr Se Se Zr Se Se Se Se Zr Se Se Zr Se Se Se Se Zr Se Se Zr Se Se Ta Ta N Ta Ta N Ta Ta N Ta Ta N Ta Ta N Ta Ta N Ta Ta N Ta Ta N Ta Ta N Ta Ta N Ta Ta N Ta Ta N Ta Ta N Ta Ta N Ta Ta N Ta Ta N Ta Ta N Ta Ta N Ta Ta N Ta Ta N Ta Ta N Ta Ta N Ta Ta N Ta Ta N Ta Ta N Ta Ta N Ta Ta N", "substrate_atoms": 96, "positions_from_the_learned_potential_A": [[-10.34, 5.23, 7.23], [-10.35, 2.16, 7.26], [-8.47, 0.98, 8.88], [-8.46, 3.69, 9.87], [-10.34, 0.98, 10.86], [-10.34, 3.69, 11.85], [-8.46, 2.49, 13.45], [-8.46, 4.84, 13.51], [-10.34, 1.06, 16.69], [-10.34, 3.41, 16.75], [-8.46, 2.21, 18.35], [-8.46, 4.92, 19.32], [-10.34, 2.21, 20.34], [-10.34, 4.92, 21.31], [-8.46, 3.72, 22.92], [-8.46, 0.66, 22.97], [-10.34, 2.29, 26.15], [-10.34, 4.64, 26.21], [-8.46, 3.45, 27.81], [-8.45, 0.76, 28.88], [-10.36, 3.35, 29.81], [-10.46, 0.63, 30.76], [-8.51, 4.86, 32.14], [-7.3, 2.01, 33.34], [-6.58, 5.23, 7.23], [-6.59, 2.16, 7.26], [-4.7, 0.98, 8.88], [-4.7, 3.69, 9.87], [-6.58, 0.98, 10.86], [-6.58, 3.69, 11.85], [-4.7, 2.49, 13.45], [-4.7, 4.84, 13.51], [-6.58, 1.06, 16.69], [-6.58, 3.41, 16.75], [-4.7, 2.21, 18.35], [-4.7, 4.92, 19.32], [-6.58, 2.21, 20.34], [-6.58, 4.92, 21.31], [-4.7, 3.72, 22.92], [-4.7, 0.66, 22.97], [-6.58, 2.29, 26.15], [-6.58, 4.64, 26.21], [-4.7, 3.45, 27.81], [-4.66, 0.77, 28.86], [-6.6, 3.49, 29.82], [-6.53, 0.86, 30.84], [-4.55, 5.11, 32.47], [-4.53, 2.42, 32.11], [-2.82, 5.23, 7.23], [-2.83, 2.16, 7.26], [-0.94, 0.98, 8.88], [-0.94, 3.69, 9.87], [-2.82, 0.98, 10.86], [-2.82, 3.69, 11.85], [-0.94, 2.49, 13.45], [-0.94, 4.84, 13.51], [-2.82, 1.06, 16.69], [-2.82, 3.41, 16.75], [-0.94, 2.21, 18.35], [-0.94, 4.92, 19.32], [-2.82, 2.21, 20.34], [-2.82, 4.92, 21.31], [-0.94, 3.72, 22.92], [-0.94, 0.66, 22.97], [-2.82, 2.29, 26.15], [-2.82, 4.64, 26.21], [-0.94, 3.45, 27.81], [-0.9, 0.76, 28.82], [-2.78, 3.56, 29.78], [-2.71, 0.92, 30.8], [-0.95, 5.09, 32.64], [-0.85, 2.42, 32.32], [-14.1, 5.23, 7.23], [-14.11, 2.16, 7.26], [-12.23, 0.98, 8.88], [-12.22, 3.69, 9.87], [-14.11, 0.98, 10.86], [-14.1, 3.69, 11.85], [-12.22, 2.49, 13.45], [-12.22, 4.84, 13.51], [-14.1, 1.06, 16.69], [-14.1, 3.41, 16.75], [-12.22, 2.21, 18.35], [-12.22, 4.92, 19.32], [-14.1, 2.21, 20.34], [-14.1, 4.92, 21.31], [-12.22, 3.72, 22.92], [-12.22, 0.66, 22.97], [-14.1, 2.29, 26.15], [-14.1, 4.64, 26.21], [-12.22, 3.45, 27.81], [-12.29, 0.74, 28.82], [-14.12, 3.46, 29.77], [-14.15, 0.83, 30.82], [-12.41, 4.6, 32.08], [-11.56, 1.89, 32.95], [-2.82, 5.25, 46.39], [-4.86, 1.77, 46.39], [-3.84, 3.51, 46.53], [-5.15, 4.44, 45.06], [-2.54, 2.58, 45.07], [-1.33, 0.8, 45.16], [-5.1, 1.69, 43.57], [-2.59, 5.34, 43.57], [-3.84, 3.51, 43.57], [-2.59, 2.62, 42.06], [-5.09, 4.41, 42.06], [-3.84, 0.81, 42.05], [-5.12, 1.72, 40.57], [-2.57, 5.31, 40.57], [-1.33, 3.51, 40.57], [-5.08, 4.4, 39.09], [-2.57, 2.6, 39.07], [-3.82, 0.8, 39.08], [-2.58, 5.31, 37.54], [-5.11, 1.66, 37.6], [-3.83, 3.47, 37.58], [-5.15, 4.37, 36.14], [-2.52, 2.55, 36.08], [-1.32, 0.75, 35.92], [-4.91, 1.68, 34.59], [-2.79, 5.16, 34.62], [-3.85, 3.43, 34.77], [-7.84, 5.25, 46.39], [-9.87, 1.77, 46.39], [-8.86, 3.51, 46.53], [-10.17, 4.44, 45.06], [-7.55, 2.58, 45.07], [-6.35, 0.8, 45.16], [-10.12, 1.69, 43.57], [-7.6, 5.34, 43.57], [-8.86, 3.51, 43.57], [-7.6, 2.62, 42.06], [-10.11, 4.41, 42.06], [-8.86, 0.81, 42.05], [-10.14, 1.72, 40.57], [-7.58, 5.31, 40.57], [-6.35, 3.51, 40.57], [-10.11, 4.42, 39.11], [-7.58, 2.61, 39.08], [-8.84, 0.81, 39.09], [-7.6, 5.33, 37.58], [-10.15, 1.72, 37.63], [-8.83, 3.51, 37.6], [-10.23, 4.44, 36.16], [-7.5, 2.6, 36.07], [-6.32, 0.76, 35.98], [-9.9, 1.76, 34.79], [-7.82, 5.23, 34.65], [-8.97, 3.56, 34.84], [-12.85, 5.25, 46.39], [-14.89, 1.77, 46.39], [-13.87, 3.51, 46.53], [-0.14, 4.44, 45.06], [-12.56, 2.58, 45.07], [-11.36, 0.8, 45.16], [-0.09, 1.69, 43.57], [-12.61, 5.34, 43.57], [-13.87, 3.51, 43.57], [-12.62, 2.62, 42.06], [-0.08, 4.41, 42.06], [-13.87, 0.81, 42.05], [-0.11, 1.72, 40.57], [-12.6, 5.31, 40.57], [-11.36, 3.51, 40.57], [-0.09, 4.41, 39.08], [-12.63, 2.63, 39.08], [-13.88, 0.81, 39.09], [-12.65, 5.36, 37.58], [-0.11, 1.67, 37.57], [-13.88, 3.51, 37.56], [-0.12, 4.37, 36.07], [-12.6, 2.64, 36.07], [-11.42, 0.83, 36.01], [-14.94, 1.71, 34.61], [-12.76, 5.32, 34.55], [-13.89, 3.51, 34.67]], "relaxed_positions_A": [[-10.34, 5.23, 7.23], [-10.35, 2.16, 7.26], [-8.47, 0.98, 8.88], [-8.46, 3.69, 9.87], [-10.34, 0.98, 10.86], [-10.34, 3.69, 11.85], [-8.46, 2.49, 13.45], [-8.46, 4.84, 13.51], [-10.34, 1.06, 16.69], [-10.34, 3.41, 16.75], [-8.46, 2.21, 18.35], [-8.46, 4.92, 19.32], [-10.34, 2.21, 20.34], [-10.34, 4.92, 21.31], [-8.46, 3.72, 22.92], [-8.46, 0.66, 22.97], [-10.34, 2.29, 26.15], [-10.34, 4.64, 26.21], [-8.46, 3.45, 27.81], [-8.46, 0.75, 28.87], [-10.36, 3.34, 29.8], [-10.46, 0.57, 30.81], [-8.5, 4.81, 32.13], [-7.31, 2.02, 33.23], [-6.58, 5.23, 7.23], [-6.59, 2.16, 7.26], [-4.7, 0.98, 8.88], [-4.7, 3.69, 9.87], [-6.58, 0.98, 10.86], [-6.58, 3.69, 11.85], [-4.7, 2.49, 13.45], [-4.7, 4.84, 13.51], [-6.58, 1.06, 16.69], [-6.58, 3.41, 16.75], [-4.7, 2.21, 18.35], [-4.7, 4.92, 19.32], [-6.58, 2.21, 20.34], [-6.58, 4.92, 21.31], [-4.7, 3.72, 22.92], [-4.7, 0.66, 22.97], [-6.58, 2.29, 26.15], [-6.58, 4.64, 26.21], [-4.7, 3.45, 27.81], [-4.66, 0.75, 28.82], [-6.58, 3.46, 29.8], [-6.51, 0.79, 30.84], [-4.56, 4.99, 32.36], [-4.49, 2.3, 32.12], [-2.82, 5.23, 7.23], [-2.83, 2.16, 7.26], [-0.94, 0.98, 8.88], [-0.94, 3.69, 9.87], [-2.82, 0.98, 10.86], [-2.82, 3.69, 11.85], [-0.94, 2.49, 13.45], [-0.94, 4.84, 13.51], [-2.82, 1.06, 16.69], [-2.82, 3.41, 16.75], [-0.94, 2.21, 18.35], [-0.94, 4.92, 19.32], [-2.82, 2.21, 20.34], [-2.82, 4.92, 21.31], [-0.94, 3.72, 22.92], [-0.94, 0.66, 22.97], [-2.82, 2.29, 26.15], [-2.82, 4.64, 26.21], [-0.94, 3.45, 27.81], [-0.87, 0.74, 28.81], [-2.77, 3.52, 29.76], [-2.71, 0.85, 30.77], [-0.96, 5.06, 32.62], [-0.92, 2.39, 32.31], [-14.1, 5.23, 7.23], [-14.11, 2.16, 7.26], [-12.23, 0.98, 8.88], [-12.22, 3.69, 9.87], [-14.11, 0.98, 10.86], [-14.1, 3.69, 11.85], [-12.22, 2.49, 13.45], [-12.22, 4.84, 13.51], [-14.1, 1.06, 16.69], [-14.1, 3.41, 16.75], [-12.22, 2.21, 18.35], [-12.22, 4.92, 19.32], [-14.1, 2.21, 20.34], [-14.1, 4.92, 21.31], [-12.22, 3.72, 22.92], [-12.22, 0.66, 22.97], [-14.1, 2.29, 26.15], [-14.1, 4.64, 26.21], [-12.22, 3.45, 27.81], [-12.28, 0.73, 28.82], [-14.12, 3.45, 29.78], [-14.13, 0.8, 30.89], [-12.42, 4.54, 32.09], [-11.7, 1.85, 32.88], [-2.88, 5.31, 46.41], [-4.92, 1.83, 46.4], [-3.9, 3.57, 46.54], [-5.21, 4.5, 45.08], [-2.59, 2.64, 45.08], [-1.39, 0.86, 45.18], [-5.16, 1.75, 43.58], [-2.64, 5.4, 43.58], [-3.9, 3.57, 43.59], [-2.65, 2.68, 42.07], [-5.15, 4.47, 42.07], [-3.9, 0.87, 42.07], [-5.18, 1.78, 40.59], [-2.63, 5.37, 40.59], [-1.39, 3.57, 40.59], [-5.14, 4.46, 39.1], [-2.64, 2.67, 39.09], [-3.88, 0.86, 39.08], [-2.63, 5.38, 37.54], [-5.16, 1.74, 37.6], [-3.89, 3.56, 37.57], [-5.23, 4.45, 36.12], [-2.6, 2.64, 36.06], [-1.38, 0.82, 35.89], [-5.01, 1.78, 34.65], [-2.89, 5.27, 34.57], [-3.92, 3.53, 34.76], [-7.89, 5.31, 46.41], [-9.93, 1.83, 46.4], [-8.92, 3.57, 46.54], [-10.22, 4.5, 45.08], [-7.61, 2.64, 45.08], [-6.41, 0.86, 45.18], [-10.17, 1.75, 43.58], [-7.66, 5.4, 43.58], [-8.91, 3.57, 43.59], [-7.66, 2.68, 42.07], [-10.17, 4.47, 42.07], [-8.91, 0.87, 42.07], [-10.19, 1.78, 40.59], [-7.64, 5.37, 40.59], [-6.41, 3.57, 40.59], [-10.17, 4.48, 39.11], [-7.66, 2.68, 39.1], [-8.92, 0.87, 39.1], [-7.66, 5.41, 37.59], [-10.2, 1.76, 37.61], [-8.91, 3.58, 37.6], [-10.28, 4.47, 36.15], [-7.61, 2.71, 36.1], [-6.42, 0.85, 36.01], [-10.0, 1.85, 34.73], [-7.94, 5.38, 34.65], [-9.0, 3.62, 34.82], [-12.91, 5.31, 46.41], [-14.95, 1.83, 46.4], [-13.93, 3.57, 46.54], [-0.19, 4.5, 45.08], [-12.62, 2.64, 45.08], [-11.42, 0.86, 45.18], [-0.14, 1.75, 43.58], [-12.67, 5.4, 43.58], [-13.93, 3.57, 43.59], [-12.68, 2.68, 42.07], [-0.14, 4.47, 42.07], [-13.93, 0.87, 42.07], [-0.16, 1.78, 40.59], [-12.66, 5.37, 40.59], [-11.42, 3.57, 40.59], [-0.15, 4.47, 39.09], [-12.69, 2.68, 39.09], [-13.94, 0.87, 39.09], [-12.69, 5.42, 37.58], [-0.18, 1.74, 37.57], [-13.94, 3.57, 37.57], [-0.18, 4.42, 36.06], [-12.66, 2.71, 36.08], [-11.48, 0.88, 35.98], [-14.97, 1.75, 34.59], [-12.82, 5.36, 34.53], [-13.94, 3.56, 34.68]], "largest_force_eV_per_A": 0.032}, "notes_on_the_results": {"warnings": ["The Fermi level has reached r²SCAN's own conduction band, whose carriers hold it back, so the barriers are less sure. The edges are read just behind the relaxed atoms.", "The joined cell has rearranged, moving an atom of Se in ZrSe₃ by 1.4 Å, and another search could end elsewhere.", "The crystals have begun to react or mix, and the values include that. These atoms have lost at least half of their shortest bonds to their own crystal, and are bonded to the other: 1 Se of ZrSe₃ (from Se to Ta)."]}, "run_times": ["structure search with the learned potential PET-MAD and D3 (177 atoms): 263 s on 16 vCPUs (AMD EPYC).", "r²SCAN+rVV10 potentials and edges of a bulk crystal in our DFT code (8 atoms): 10 s on 16 vCPUs (AMD EPYC).", "HSE06 band edges of a bulk crystal in our DFT code (8 atoms): 9 s on 16 vCPUs (AMD EPYC).", "r²SCAN+rVV10 relaxation of a slab in our DFT code, 3 runs (81 to 177 atoms): 149 to 3,279 s each on 16 vCPUs (Intel Xeon).", "r²SCAN+rVV10 single point of a slab in our DFT code, 3 runs (81 to 177 atoms): 76 to 683 s each on 16 vCPUs (Intel Xeon)."]}